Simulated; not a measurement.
{"series": "Substitutional P at the 1/2⟨111⟩ edge dislocation in bcc elements", "what_changes": "the host", "about": "These values are gathered from the members' own records, and the series may have further members that aren't given here. A pair of members is compared in the methods that have both. The methods disagree on it if two put it in opposite orders, each by more than any stated margin, and it's otherwise too close to tell if one is within that margin. Signs are counted likewise. A percentage is null where the mean size is within the margin. Agreement between methods doesn't show that they're right.", "quantities": [{"quantity": "the binding energy at the best place found, in eV (positive for attraction)", "methods_and_checks": ["Plane-wave PAW DFT, on periodic arrays of dislocations 1 to 4 nm apart. PBEsol relaxed the structures, or RPBE those of Fe, Co and Ni, and the other methods are single points. This kind of calculation narrowly missed its check against measurements. r²SCAN gave 9 of 13 bindings within a factor of 1.5 (median error 18%), while H in Al, N in Fe, O in Ta and Ag in Al were 36 to 70% too weak. Differences between like cases had 13 of 16 signs right, but a median error of 53%, where 50% was allowed. That covers only the hosts Al, Fe, Ni, Cu, Ag, Ta and W."], "members": [{"member": "Fe", "note": "Its record lists doubts.", "RPBE": 0.79, "r²SCAN": 0.59}, {"member": "Nb", "PBEsol": 1.13, "r²SCAN": 1.17, "RPBE": 1.14}, {"member": "Mo", "PBEsol": 1.6, "r²SCAN": 1.76, "RPBE": 1.6}, {"member": "Ta", "PBEsol": 1.47, "r²SCAN": 1.46, "RPBE": 1.4}, {"member": "W", "PBEsol": 1.96, "r²SCAN": 2.22, "RPBE": 1.94}], "agreement": {"margin": 0.03, "r²SCAN against RPBE": {"on_each_member's_sign": {"agree": 5, "disagree": 0}, "on_each_pair's_order": {"agree": 10, "disagree": 0}, "mean_difference": 0.066, "mean_absolute_difference_as_percent_of_the_mean_size": 10.6, "mean_absolute_difference_in_changes_between_members_as_percent_of_their_mean_size": 39.5}, "PBEsol against RPBE": {"on_each_member's_sign": {"agree": 4, "disagree": 0}, "on_each_pair's_order": {"agree": 6, "disagree": 0}, "mean_difference": 0.02, "mean_absolute_difference_as_percent_of_the_mean_size": 1.6, "mean_absolute_difference_in_changes_between_members_as_percent_of_their_mean_size": 10.0}}}]}